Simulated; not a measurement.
{"series": "Competing phases: perovskite CaTiO₃ with 4 Sr for Ca and 4 M for Ti in 8 formula units, with its cations in a quasi-random order, stress-free", "what_changes": "M", "about": "These values are gathered from the members' own records, and the series may have further members that aren't given here. A pair of members is compared in the methods that have both. The methods disagree on it if two put it in opposite orders, each by more than any stated margin, and it's otherwise too close to tell if one is within that margin. Signs are counted likewise. A percentage is null where the mean size is within the margin. Agreement between methods doesn't show that they're right.", "quantities": [{"quantity": "its energy over the compounds into which it could split, in meV per formula unit", "methods_and_checks": ["DFT in VASP at 0 K, in small ordered cells, from structures that the learned potential PET-MAD proposed. Each functional has its own relaxations, but for HSE06, which is on the r²SCAN+rVV10 structures. For such cells it has no check against measurements. A doped cell is one arrangement in one shape of cell, either of which can decide the sign of a change."], "members": [{"member": "Hf", "note": "As the cell repeats, its added Sr and Hf atoms form an endless network of sites under 4 Å apart. ", "r²SCAN+rVV10": 120.9, "PBEsol": 112.6, "LDA": 126.7, "HSE06": 115.4}, {"member": "Zr", "note": "As the cell repeats, its added Sr and Zr atoms form an endless network of sites under 4 Å apart. ", "r²SCAN+rVV10": 127.7, "PBEsol": 114.1, "LDA": 130.7, "HSE06": 120.3}], "agreement": {"margin": 1.5, "all methods": {"on_each_member's_sign": {"agree": 2, "disagree": 0}, "on_each_pair's_order": {"agree": 0, "disagree": 0, "too_close_to_tell": 1}}, "PBEsol against r²SCAN+rVV10": {"on_each_member's_sign": {"agree": 2, "disagree": 0}, "on_each_pair's_order": {"agree": 0, "disagree": 0, "too_close_to_tell": 1}, "mean_difference": -11.0, "mean_absolute_difference_as_percent_of_the_mean_size": 8.8, "mean_absolute_difference_in_changes_between_members_as_percent_of_their_mean_size": 77.9}, "LDA against r²SCAN+rVV10": {"on_each_member's_sign": {"agree": 2, "disagree": 0}, "on_each_pair's_order": {"agree": 1, "disagree": 0}, "mean_difference": 4.4, "mean_absolute_difference_as_percent_of_the_mean_size": 3.5, "mean_absolute_difference_in_changes_between_members_as_percent_of_their_mean_size": 41.2}, "HSE06 against r²SCAN+rVV10": {"on_each_member's_sign": {"agree": 2, "disagree": 0}, "on_each_pair's_order": {"agree": 1, "disagree": 0}, "mean_difference": -6.45, "mean_absolute_difference_as_percent_of_the_mean_size": 5.2, "mean_absolute_difference_in_changes_between_members_as_percent_of_their_mean_size": 27.9}}}]}